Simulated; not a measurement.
{"material": "amorphous Al₆₈Ta₂₅Si₇ oxide", "family": "silicate, aluminate and oxynitride glasses", "design": {"Al": 68, "Mg": 0, "Sr": 0, "La": 0, "Y": 0, "Sc": 0, "Ta": 25, "Ti": 0, "nitrogen": 0}, "nominal_atomic_percent": {"Al": 24.42, "Ta": 8.98, "Si": 2.51, "O": 64.09}, "method": "One small cell of this glass, which a learned potential quenched from the melt. r²SCAN in the DFT code relaxed the atoms without spin, in a cell whose volume the potential had set, and HSE06 was run on the result. A gap lies between a cell's highest filled and lowest empty levels at Γ, so tail and defect states count. The formation energy is from the elements' crystals and O₂ and N₂ molecules, with no correction. The quench is many orders of magnitude faster than any real melt's, and the glass has no hydrogen or pores, so a deposited film may be denser or lighter. This composition may crystallise or unmix when it is really melted.", "check_against_measurements": "None of these values has been checked against measurements.", "atoms_in_the_cell": {"Al": 19, "O": 50, "Si": 2, "Ta": 7}, "shows_crystalline_order": false, "formation_energy_ev_per_atom": -3.036, "r2scan_gap_ev": 3.864, "hse06_gap_ev": 5.02, "relaxation": {"converged": true, "steps": 13, "energy_change_ev": -0.244, "largest_force_left_ev_per_angstrom": 0.054}, "structure_from_the_learned_potential": {"cubic_cell_side_angstrom": 9.994, "positions_angstrom": {"Al": [[0.89, 4.918, 6.512], [5.665, 2.766, 7.042], [3.554, 5.197, 7.86], [1.561, 9.168, 1.953], [5.035, 5.488, 5.194], [1.216, 7.614, 4.669], [1.779, 7.186, 9.216], [3.275, 2.739, 5.773], [5.904, 5.152, 9.31], [9.679, 7.476, 6.905], [1.553, 4.183, 9.913], [7.253, 7.555, 9.241], [4.165, 8.071, 9.779], [3.478, 7.327, 2.551], [8.772, 8.354, 3.692], [0.248, 1.772, 6.484], [2.879, 0.134, 4.138], [3.415, 7.949, 6.59], [0.576, 1.88, 3.858]], "O": [[2.564, 2.793, 9.6], [4.097, 6.284, 6.464], [2.416, 7.738, 0.826], [6.933, 6.108, 8.107], [6.822, 1.129, 6.109], [4.892, 7.522, 1.462], [6.756, 5.696, 5.467], [0.18, 0.381, 7.502], [3.021, 8.039, 8.297], [0.601, 4.741, 4.761], [4.923, 3.982, 8.26], [4.965, 3.655, 5.489], [4.39, 6.127, 9.298], [9.136, 1.696, 4.956], [4.766, 2.25, 1.277], [3.993, 1.501, 4.305], [9.953, 3.296, 7.291], [0.86, 9.929, 0.525], [6.701, 2.128, 3.682], [4.935, 8.943, 6.479], [7.889, 8.595, 7.543], [4.764, 6.516, 3.723], [1.858, 5.463, 8.683], [7.769, 9.742, 3.906], [1.878, 5.074, 1.368], [8.314, 8.626, 0.141], [1.426, 0.582, 3.166], [2.468, 8.83, 5.319], [3.329, 3.818, 3.532], [3.841, 0.034, 9.802], [8.569, 1.365, 9.346], [3.202, 9.026, 2.812], [2.205, 6.543, 3.581], [0.401, 8.243, 2.988], [5.794, 8.56, 9.044], [1.332, 6.758, 6.329], [7.703, 7.115, 3.086], [3.983, 1.875, 7.194], [1.633, 1.943, 5.372], [0.548, 3.149, 2.721], [5.901, 4.483, 2.624], [0.271, 7.839, 8.562], [6.843, 6.266, 0.499], [5.978, 1.393, 8.457], [7.058, 3.827, 9.74], [9.113, 5.745, 6.909], [9.831, 3.937, 9.88], [2.548, 4.167, 6.639], [9.51, 8.065, 5.269], [7.347, 3.695, 7.127]], "Si": [[7.573, 1.145, 4.631], [7.536, 5.323, 6.795]], "Ta": [[1.667, 4.628, 3.183], [6.27, 9.671, 7.471], [9.584, 9.686, 9.236], [8.529, 3.16, 8.864], [4.13, 1.757, 9.381], [5.008, 2.797, 3.058], [6.225, 6.356, 2.326]]}}, "structure_relaxed_by_dft": {"cubic_cell_side_angstrom": 9.994, "positions_angstrom": {"Al": [[0.918, 4.834, 6.501], [5.728, 2.753, 6.991], [3.551, 5.144, 7.854], [1.563, 9.109, 1.903], [5.117, 5.496, 5.245], [1.237, 7.596, 4.613], [1.709, 7.223, 9.175], [3.298, 2.691, 5.771], [5.928, 5.136, 9.265], [9.851, 7.397, 6.866], [1.511, 4.272, 9.914], [7.182, 7.616, 9.218], [4.114, 7.845, 9.803], [3.621, 7.37, 2.788], [8.78, 8.32, 3.718], [0.25, 1.733, 6.491], [2.828, 0.156, 4.121], [3.352, 7.888, 6.571], [0.564, 1.875, 3.846]], "O": [[2.605, 2.963, 9.554], [4.131, 6.248, 6.492], [2.389, 7.781, 0.738], [6.977, 6.137, 8.094], [6.744, 1.181, 6.118], [4.846, 7.425, 1.514], [6.837, 5.705, 5.482], [0.12, 0.337, 7.474], [3.011, 8.003, 8.29], [0.633, 4.769, 4.746], [4.965, 3.977, 8.193], [5.009, 3.651, 5.446], [4.373, 6.041, 9.314], [9.118, 1.698, 4.959], [4.751, 2.288, 1.33], [3.964, 1.516, 4.289], [0.001, 3.262, 7.314], [0.779, 9.875, 0.497], [6.703, 2.043, 3.645], [4.868, 8.919, 6.469], [7.723, 8.784, 7.646], [4.899, 6.561, 3.805], [1.833, 5.499, 8.64], [7.769, 9.691, 4.001], [1.77, 5.171, 1.371], [8.255, 8.632, 0.163], [1.37, 0.543, 3.144], [2.457, 8.822, 5.279], [3.357, 3.856, 3.488], [3.7, 0.234, 9.694], [8.609, 1.424, 9.422], [3.208, 9.055, 2.788], [2.295, 6.535, 3.614], [0.408, 8.189, 2.985], [5.65, 8.543, 9.086], [1.453, 6.751, 6.309], [7.734, 7.08, 3.056], [4.058, 1.844, 7.16], [1.633, 1.906, 5.361], [0.629, 3.124, 2.692], [5.946, 4.464, 2.648], [0.188, 7.84, 8.534], [6.812, 6.298, 0.481], [6.0, 1.458, 8.517], [7.053, 3.832, 9.755], [9.189, 5.722, 6.914], [9.784, 4.046, 9.887], [2.578, 4.116, 6.633], [9.542, 7.997, 5.279], [7.407, 3.713, 7.145]], "Si": [[7.557, 1.118, 4.673], [7.605, 5.33, 6.802]], "Ta": [[1.681, 4.624, 3.159], [6.093, 9.725, 7.54], [9.489, 9.696, 9.222], [8.54, 3.186, 8.887], [4.144, 1.897, 9.355], [5.028, 2.783, 3.089], [6.272, 6.305, 2.31]]}}, "run_times": ["a learned potential's quench at 7 K/ps in LAMMPS, 4 melts to a run, 4 runs (401 atoms): 5,173 to 5,229 s each on 4 vCPUs (AMD EPYC).", "a learned potential's quench of 6 small cells in LAMMPS (78 atoms): 255 s on 4 vCPUs (AMD EPYC).", "r²SCAN relaxation, 6 runs (78 atoms): 30 to 70 s each on 16 vCPUs (AMD EPYC, Intel Xeon).", "r²SCAN single point, 6 runs (78 atoms): 7 to 11 s each on 16 vCPUs (AMD EPYC, Intel Xeon).", "HSE06 single point, 6 runs (78 atoms): 13 to 23 s each on 16 vCPUs (AMD EPYC)."]}